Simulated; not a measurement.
{"film": "amorphous InGaZnO₄", "defect": "an oxygen vacancy", "series": "Oxygen vacancies in amorphous InGaZnO₄, from site to site", "method": "Plane-wave PAW DFT in our DFT code, at the one k-point (¼, ¼, ¼) and at the film's own fixed lattice. r²SCAN found the structures, with the middle of a smooth cutoff at 330 eV in the searches and then at 540 eV. HSE06, DD-PBE0 and HISS are single points at those structures, at 510 eV. DD-PBE0 has 1/ε∞ = 0.276 of exact exchange, by the film's calculated ε∞, and HISS is a double range-separated hybrid. An even number of electrons was relaxed without spin, and then tested for a lower magnetic state in r²SCAN, but in the hybrids only at saddles with a narrow gap. \"HSE06, relaxed\" is no single point, but has each structure converged again in HSE06. At each charge DFT relaxed starting structures about the site, and for a full shell that stayed there a learned potential proposed more. The lowest form at the site was taken, which needn't be the lowest in the cell. Where hops were searched, it then settled, step by step, into any lower minimum that it reaches with its electrons kept, either over less than 0.2 eV or, if that minimum is no hop away, by a way no higher than its lowest hop. Values are for the settled form unless they say otherwise. A vacancy lies at that O site of the perfect film which is left over when all O are matched to those by the least movement, so it can move while trapped electrons stay on some of the same metals. An ionised one often settles at another site, and its main level then includes that move. Annealing, which wasn't done, would let an ionised one find lower sites and the glass close up further about it, and so raise its levels. A hop moves an O or H by over 1.5 Å to another site, or changes what an H is bonded to. It keeps any trapped electrons at every minimum and saddle on its way, and in r²SCAN has a barrier back of at least 0.15 eV. Its barrier is r²SCAN's highest saddle over the start, with no zero-point energy or correction for images. Where it has several, those within 0.1 eV of that one were tested too, and some lower ones, as where its prefactor is large. Its rate adds the waiting time over any of them that lengthens the wait by a quarter or more in some method. An untested one may still be the slowest. A rate is along that one way, and counts no time in any minimum but the start. A hop's end may fall further. A single hop may be undone, so these aren't the activation energies of diffusion. Climbing-image nudged elastic bands (NEBs) ran towards the likeliest neighbouring minima. A saddle was sought at each hump, and any that converged was relaxed down both sides, until saddles, or NEBs with no hump, joined the two ends, or a few rounds had run. The lowest hops found are given, with each sort of end in turn. Rates are from harmonic transition-state theory with quantum modes and no thermal expansion, times Skodje and Truhlar's tunnelling factor for a parabolic barrier. A prefactor is one saddle's rate divided by exp(−barrier/kT), so it includes the zero-point energy, which the barrier leaves out. Every method's rate has r²SCAN's prefactor, in which any other mode within 15 cm⁻¹ of zero counts as 15. The modes are the whole cell's, at the lower cutoff. Structures and charges are r²SCAN's. In, Ga and Zn count as bonded to O within 2.65, 2.35 and 2.5 Å, and to H within 2.45, 2.2 and 2.25. A bond to O is broken or made if it passes that by 0.15 Å on both sides. Coordinates are in Å from the O, the vacant site, the H or the middle of two H.", "film's_making": "The film is modelled by 8 cubic, periodic and stoichiometric cells of 168 atoms, with no surface and no hydrogen of their own. A learned potential cooled each from a melt, at 10 K/ps from 1,900 to 700 K, at no pressure. r²SCAN relaxed the cells to zero pressure, though a cube keeps a shear stress of about 1 GPa, and aged them: it put a vacancy (neutral, and +2) or a proton at each O, or a hydride beside each metal atom, relaxed, undid that and relaxed again, and kept any form that was over 0.04 eV lower with no O–O or metal–metal bond. A wider search can still find lower ones. A sputtered or ALD film isn't made so, and its structure may differ.", "known_errors": "At 34 sites r²SCAN's search was repeated with twice the effort and another seed. Of their 50 lowest barriers, 37 stayed within 0.05 eV. The rest moved by a median of 24%, and three several-fold, mostly as the defect began in another form. At the full cutoff and with opposite finite differences, 12 hops' r²SCAN prefactors moved by 0.08 of a decade (root mean square; 20%), but the harmonic approximation itself wasn't tested. Converged again in cells eight times as large, in r²SCAN at the lower cutoff, 61 barriers moved by 0.10 eV (root mean square; 12% of their mean), and most where the defect rearranges the film widely. Nine more had saddles whose filled level lay over r²SCAN's conduction edge or within 0.3 eV of it, and at least four of those ionised. Even with their electrons kept at the defect, the nine fell by 25% on average (17% in HSE06 at those structures), and two by over 75%. At the same structures, 31 r²SCAN barriers differed in VASP by 0.05 eV (root mean square; 6%). Against the RPA at the same structures, 36 barriers of defects with H were on average 12% lower in r²SCAN, and 7 to 8% in HSE06 and DD-PBE0, while HISS's scattered by 12%. For 24 of bare vacancies, the root mean square difference was 5% in HSE06 and DD-PBE0, 10% in r²SCAN and 14% in HISS. ", "lab_check": "We found no measured barrier or rate that is known to be this defect's, so these values are unchecked. Models of films' anneals and transistors' drift that were built on like calculations have missed their tests against measurements.", "cell": {"atoms": "In24 Ga24 Zn24 O96", "side_Å": 12.84, "film's_density_g/cm³": 5.84}, "site": "cell 5, site 102 (In2GaZn), an O that was chosen at random, apart from its cell's others", "charges": [{"charge": "+2", "start": {"vacant_O_site_in_the_perfect_film,_which_isn't_the_chosen_one": {"its_metals_(and_how_many_O_each_has)": "Ga at 1.87 Å (4 O), Ga at 1.99 Å (6 O), Zn at 2.22 Å (6 O), In at 2.26 Å (6 O)", "Bader_charge_e": -1.33, "electron's_potential_energy_over_the_mean_at_O_eV": 0.07}}, "search": "20 relaxations at neighbouring places, 51 NEBs and 59 saddles, after pooling with another search in this cell", "hops": [{"hop": "the vacancy moves", "saddles_on_the_way": 4, "film's_change": {"furthest_move": "O by 2.15 Å", "move_over_0.5_Å": "5 O, 2 Ga and 1 Zn", "bonds_broken": "1 In–O, 2 Ga–O and 3 Zn–O", "bonds_made": "1 In–O, 3 Ga–O and 2 Zn–O"}, "saddle": {"its_unstable_mode_moves_most": "O", "moving_O's_metals": "Zn at 1.86 Å (4 O), In at 1.98 Å (5 O)", "atoms_within_3.5_Å_of_the_moving_O_xyz": "O 0.00 0.00 0.00; Zn -0.03 1.44 1.17; In -0.40 -0.55 -1.86; Ga -2.18 -1.05 0.45; O -0.67 -2.39 -0.23; Zn 2.22 1.02 -0.82; O 0.98 2.56 -0.20; Ga 0.99 -2.72 0.49; O -1.75 -0.69 2.25; O 0.71 0.64 2.89; O -2.55 -0.82 -1.52; O 1.07 -2.03 2.16; O 0.03 1.43 -2.81; O 2.20 -0.45 -2.39; O -3.28 0.51 0.48; Ga -0.14 -1.05 3.21; O 3.30 0.68 0.87", "imaginary_wavenumber_cm⁻¹": 209}, "end": {"metals_about_the_emptied_site": "InGaZn2"}, "end_over_the_start_eV": {"r²SCAN": 0.11, "HSE06": 0.13, "DD-PBE0": 0.13, "HISS": 0.11, "HSE06, relaxed": 0.12}, "barrier_eV": {"r²SCAN": 0.8, "HSE06": 0.85, "DD-PBE0": 0.87, "HISS": 0.89, "HSE06, relaxed": 0.84}, "barrier's_range_across_methods": {"eV": 0.09, "percent_of_their_mean": 10}, "zero-point_change_eV": -0.04, "rates": {"100 °C": {"prefactor_THz": 51.0, "log10_of_the_rate_per_second": {"r²SCAN": 2.9, "HSE06": 2.2, "DD-PBE0": 2.0, "HISS": 1.7, "HSE06, relaxed": 2.4}, "range_in_decades": 1.2}, "250 °C": {"prefactor_THz": 47.0, "log10_of_the_rate_per_second": {"r²SCAN": 5.9, "HSE06": 5.4, "DD-PBE0": 5.3, "HISS": 5.1, "HSE06, relaxed": 5.6}, "range_in_decades": 0.9}, "400 °C": {"prefactor_THz": 46.0, "log10_of_the_rate_per_second": {"r²SCAN": 7.7, "HSE06": 7.3, "DD-PBE0": 7.2, "HISS": 7.0, "HSE06, relaxed": 7.4}, "range_in_decades": 0.7}}}, {"hop": "the vacancy moves", "saddles_on_the_way": 4, "film's_change": {"furthest_move": "O by 3.08 Å", "move_over_0.5_Å": "5 O and 4 Ga", "bonds_broken": "2 In–O, 3 Ga–O and 2 Zn–O", "bonds_made": "2 In–O, 3 Ga–O and 3 Zn–O"}, "saddle": {"its_unstable_mode_moves_most": "O", "moving_O's_metals": "Ga at 1.83 Å (5 O), In at 2.03 Å (4 O)", "atoms_within_3.5_Å_of_the_moving_O_xyz": "O 0.00 0.00 0.00; Ga 0.82 0.55 1.54; In -1.47 0.94 -1.05; O 1.61 -1.50 1.37; Zn 0.52 -0.99 -2.39; Ga 0.54 -2.65 0.41; O 0.22 2.36 1.71; O 0.73 -2.58 -1.35; O -1.00 0.10 -2.93; O 0.20 -0.29 3.17; O -1.50 2.87 -0.56; Zn -1.74 -0.56 2.78; O 2.64 0.80 2.00", "imaginary_wavenumber_cm⁻¹": 64}, "end": {"metals_about_the_emptied_site": "InGaZn"}, "end_over_the_start_eV": {"r²SCAN": 0.34, "HSE06": 0.28, "DD-PBE0": 0.24, "HISS": 0.09, "HSE06, relaxed": 0.28}, "barrier_eV": {"r²SCAN": 0.9, "HSE06": 0.82, "DD-PBE0": 0.8, "HISS": 0.67, "HSE06, relaxed": 0.82}, "barrier's_range_across_methods": {"eV": 0.23, "percent_of_their_mean": 29}, "zero-point_change_eV": 0.03, "other_saddles_that_slow_it": [{"over_r²SCAN's_highest_eV": {"r²SCAN": -0.07, "HSE06": -0.05, "DD-PBE0": -0.04, "HISS": -0.02}, "imaginary_wavenumber_cm⁻¹": 76, "zero-point_change_eV": 0.03, "prefactor_THz": {"100 °C": 1.1, "250 °C": 1.5, "400 °C": 1.6}}, {"over_r²SCAN's_highest_eV": {"r²SCAN": -0.07, "HSE06": -0.03, "DD-PBE0": -0.01, "HISS": 0.06}, "imaginary_wavenumber_cm⁻¹": 40, "zero-point_change_eV": 0.02, "prefactor_THz": {"100 °C": 2.1, "250 °C": 2.4, "400 °C": 2.6}}, {"over_r²SCAN's_highest_eV": {"r²SCAN": -0.14, "HSE06": -0.09, "DD-PBE0": -0.07, "HISS": 0.05}, "imaginary_wavenumber_cm⁻¹": 106, "zero-point_change_eV": 0.0, "prefactor_THz": {"100 °C": 7.1, "250 °C": 7.8, "400 °C": 8.2}}], "rates": {"100 °C": {"prefactor_THz": 2.8, "log10_of_the_rate_per_second": {"r²SCAN": 0.1, "HSE06": 1.0, "DD-PBE0": 1.3, "HISS": 2.3, "HSE06, relaxed": 1.0}, "range_in_decades": 2.2}, "250 °C": {"prefactor_THz": 3.7, "log10_of_the_rate_per_second": {"r²SCAN": 3.6, "HSE06": 4.2, "DD-PBE0": 4.4, "HISS": 5.2, "HSE06, relaxed": 4.2}, "range_in_decades": 1.5}, "400 °C": {"prefactor_THz": 4.1, "log10_of_the_rate_per_second": {"r²SCAN": 5.5, "HSE06": 6.0, "DD-PBE0": 6.1, "HISS": 6.7, "HSE06, relaxed": 5.9}, "range_in_decades": 1.2}}, "notes": ["Its rates count the other saddles given too, while the barrier and the prefactor beside them are those of r²SCAN's highest alone. A height over it is from single points at both saddles, as the search left them, with spin tested only at a narrow gap. Relaxed HSE06 takes HSE06's."]}, {"hop": "the vacancy moves", "saddles_on_the_way": 2, "film's_change": {"furthest_move": "O by 2.36 Å", "move_over_0.5_Å": "6 O and 1 Ga", "bonds_broken": "2 In–O, 1 Ga–O and 1 Zn–O", "bonds_made": "1 In–O and 3 Ga–O"}, "saddle": {"its_unstable_mode_moves_most": "O", "moving_O's_metals": "Ga at 1.77 Å (4 O), Zn at 1.93 Å (5 O)", "atoms_within_3.5_Å_of_the_moving_O_xyz": "O 0.00 0.00 0.00; Ga 0.36 0.43 -1.68; Zn 0.90 -1.11 1.30; O -0.09 0.36 2.54; Ga -0.12 1.97 1.66; Ga -2.38 -0.91 -1.32; Zn -1.75 -0.76 2.16; O -1.27 0.03 -2.68; O 2.08 -2.13 -0.19; O 0.90 2.13 -1.95; O -1.14 2.86 0.31; O 1.26 -0.77 -2.76; O -0.56 -2.45 1.89; O -2.90 0.85 -0.92; O -2.79 -1.72 0.42; In 0.75 -2.66 -1.85; O -1.39 -2.77 -1.48; Ga -1.50 -3.11 0.46", "imaginary_wavenumber_cm⁻¹": 145}, "end": {"metals_about_the_emptied_site": "GaZn3"}, "end_over_the_start_eV": {"r²SCAN": 0.39, "HSE06": 0.37, "DD-PBE0": 0.36, "HISS": 0.36, "HSE06, relaxed": 0.35}, "barrier_eV": {"r²SCAN": 0.96, "HSE06": 0.97, "DD-PBE0": 0.98, "HISS": 1.02, "HSE06, relaxed": 0.96}, "barrier's_range_across_methods": {"eV": 0.06, "percent_of_their_mean": 6}, "zero-point_change_eV": -0.02, "rates": {"100 °C": {"prefactor_THz": 61.0, "log10_of_the_rate_per_second": {"r²SCAN": 0.9, "HSE06": 0.7, "DD-PBE0": 0.5, "HISS": 0.0, "HSE06, relaxed": 0.9}, "range_in_decades": 0.8}, "250 °C": {"prefactor_THz": 63.0, "log10_of_the_rate_per_second": {"r²SCAN": 4.6, "HSE06": 4.5, "DD-PBE0": 4.4, "HISS": 4.0, "HSE06, relaxed": 4.6}, "range_in_decades": 0.6}, "400 °C": {"prefactor_THz": 64.0, "log10_of_the_rate_per_second": {"r²SCAN": 6.7, "HSE06": 6.5, "DD-PBE0": 6.5, "HISS": 6.2, "HSE06, relaxed": 6.6}, "range_in_decades": 0.5}}}]}, {"charge": "0", "start": {"vacant_O_site_in_the_perfect_film": {"its_metals_(and_how_many_O_each_has)": "Zn at 1.97 Å (4 O), Ga at 2.01 Å (6 O), In at 2.11 Å (5 O), In at 2.54 Å (5 O)", "Bader_charge_e": -1.3, "electron's_potential_energy_over_the_mean_at_O_eV": 0.4}, "trapped_electrons": {"of_the_highest_filled_level": "In with 4 O has 21% (and gains 0.69 e), Zn with 3 O has 18% (and gains 0.40 e)", "closest_of_those_metals": "In–Zn at 2.67 Å, against 3.27 in the perfect film"}}, "search": "13 relaxations at neighbouring places, 11 NEBs and 11 saddles", "ionising": "It can give electrons to the conduction band. In r²SCAN the lowest such way found has its top 0.57 eV over the start. That is only an upper bound, and has no rate, since the band lies well over its true edge at this k-point. That way is lower than any hop that was found at this charge, so in r²SCAN it would probably ionise first.", "hops": [{"hop": "the vacancy moves", "saddles_on_the_way": 1, "film's_change": {"furthest_move": "O by 3.72 Å", "move_over_0.5_Å": "1 O and 1 Zn", "bonds_broken": "2 Ga–O and 2 Zn–O", "bonds_made": "1 In–O, 1 Ga–O and 1 Zn–O"}, "saddle": {"its_unstable_mode_moves_most": "O", "moving_O's_metals": "Ga at 1.86 Å (4 O), Zn at 2.16 Å (4 O), In at 2.17 Å (5 O), Zn at 2.28 Å (4 O)", "atoms_within_3.5_Å_of_the_moving_O_xyz": "O 0.00 0.00 0.00; Ga 0.94 -0.86 1.36; Zn 0.33 -1.60 -1.42; In -2.11 0.46 -0.09; Zn 1.90 0.84 -0.94; Ga -0.03 1.88 1.64; O 1.57 -2.08 0.04; O -1.33 2.30 0.39; O 1.10 -0.09 -2.50; O -1.91 0.52 -2.24; O -0.19 -2.15 2.14; O -2.54 -0.58 1.86; Ga -0.53 0.37 -3.40", "imaginary_wavenumber_cm⁻¹": 227}, "end": {"trapped_electrons": {"in_a_bond_whose_level_is_mixed_with_r²SCAN's_highest_valence_state,_or_lies_under_it": "Ga with 3 O (and gains 0.56 e), Ga with 3 O (and gains 0.66 e)", "closest_of_those_metals": "Ga–Ga at 2.52 Å, against 3.22 in the perfect film"}, "metals_about_the_emptied_site": "Ga2Zn"}, "end_over_the_start_eV": {"r²SCAN": -0.06, "HSE06": 0.08, "DD-PBE0": 0.08, "HISS": 0.06, "HSE06, relaxed": 0.08}, "barrier_eV": {"r²SCAN": 1.7, "HSE06": 2.01, "DD-PBE0": 2.15, "HISS": 2.49, "HSE06, relaxed": 2.01}, "barrier's_range_across_methods": {"eV": 0.79, "percent_of_their_mean": 38}, "zero-point_change_eV": -0.08, "rates": {"100 °C": {"prefactor_THz": 400.0, "log10_of_the_rate_per_second": {"DD-PBE0": -14.4}}, "250 °C": {"prefactor_THz": 290.0, "log10_of_the_rate_per_second": {"DD-PBE0": -6.2}}, "400 °C": {"prefactor_THz": 250.0, "log10_of_the_rate_per_second": {"DD-PBE0": -1.7}}}, "notes": ["At the saddle, in r²SCAN, HSE06, HISS and relaxed HSE06, the highest filled level lies over the conduction edge or within 0.3 eV of it, so in a larger cell the band may take its electrons."]}]}], "note_on_the_runs": "A run of rough relaxations has up to four, with the time of all and the steps of the longest.", "run_times": ["rough r²SCAN relaxations of a search, in our DFT code, 11 runs (167 atoms): 39 to 483 s each on 8 vCPUs (AMD EPYC, Intel Xeon).", "rough r²SCAN bands, with their saddles and descents, in our DFT code, 62 runs (167 atoms): 125 to 1,215 s each on 8 vCPUs (AMD EPYC, AMD EPYC 9755, Intel Xeon).", "a rough r²SCAN saddle and its descents, in our DFT code, 3 runs (167 atoms): 314 to 391 s each on 4 vCPUs (AMD EPYC, AMD EPYC 9755).", "r²SCAN saddle search and single point, in our DFT code, 5 runs (167 atoms): 259 to 440 s each on 8 vCPUs (AMD EPYC, AMD EPYC 9755, Intel Xeon).", "single points in HSE06, DD-PBE0, HISS, with the search for lower states, in our DFT code, 2 runs (167 atoms): 37 to 38 s each on one H100.", "HSE06 saddle search and single point, in our DFT code (167 atoms): 52 s on one H100.", "r²SCAN relaxation and single point, in our DFT code, 4 runs (167 atoms): 180 to 242 s each on 8 vCPUs (AMD EPYC, AMD EPYC 9755, Intel Xeon).", "HSE06 relaxation and single point, in our DFT code (167 atoms): 23 s on one H100.", "the whole cell's rough r²SCAN force constants, by finite differences, in our DFT code, 5 runs (167 atoms): 174 to 194 s each on one H100.", "single points in HSE06, DD-PBE0, HISS, with the search for lower states, in our DFT code, 6 runs (167 atoms): 38 to 164 s each on one H200.", "HSE06 saddle search and single point, in our DFT code, 3 runs (167 atoms): 26 to 35 s each on one H200.", "HSE06 relaxation and single point, in our DFT code, 3 runs (167 atoms): 23 to 25 s each on one H200.", "the whole cell's rough r²SCAN force constants, by finite differences, in our DFT code, 4 runs (167 atoms): 161 to 182 s each on one H200.", "single points in r²SCAN, HSE06, DD-PBE0, HISS, with the search for lower states, in our DFT code, 4 runs (167 atoms): 43 to 60 s each on one H100."]}